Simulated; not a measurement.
{"formula": "Na2RhH2F8", "space_group": "C2/m", "property": "magnetic ground state among collinear orders", "method": {"name": "r²SCAN", "program": "dft", "known_error": "On insulators without a U in our tests, it told rightly whether a magnet has a net moment or is an antiferromagnet in 124 of 135, missed measured ordered moments by 0.4 μB on average, and gave an order to 9 of 22 that really have none. Its competing phases and elements may have used any of our builds. Put on one zero, their energies agreed within 0.13 meV per atom in nine of ten, but about one magnetic run in fifty ended in another state."}, "notes": ["The moments are spins alone, and a site's is that within a sphere whose radius is about 0.4 of its atom's shortest bond. That holds only a third to three quarters of a 4d or 5d ion's spin.", "A label such as F3 counts that element's sites, in the structure's order."], "caution": "Some of these results are doubtful; see the notes after them.", "structure": {"cell": {"a": 7.382, "b": 7.987, "c": 5.441, "beta": 114.49}, "sites": [["Na", "4g", 0, 0.2633, 0], ["Rh", "2c", 0, 0, 0.5], ["H", "4i", 0.351, 0, 0.2787], ["F", "4i", 0.1438, 0, 0.2669], ["F", "4i", 0.4645, 0, 0.2341], ["F", "8j", 0.1642, 0.1681, 0.7329]], "relaxed_in": "r²SCAN", "starting_structure": "a guess, made by putting other elements into another crystal's structure, and relaxing or resizing it with learned potentials"}, "values": {"magnetic_order": "ferromagnetic", "kind_of_order_is_decided_in_this_method": false, "net_moment_μB_per_formula_unit": 1.0, "magnetisation_T": 0.08, "site_moments_μB": {"Rh": 0.58, "F3": 0.07}, "list_of_orders": [{"order": "spins opposed in 1/3 of the Rh–Rh pairs at 5.44 Å and all at 6.52 Å", "energy_meV_per_magnetic_atom": 0.0}, {"order": "parallel spins", "energy_meV_per_magnetic_atom": 0}, {"order": "spins opposed in 1/3 of the Rh–Rh pairs at 5.44 Å and half at 6.52 Å", "energy_meV_per_magnetic_atom": 0.0}, {"order": "spins opposed in 2/3 of the Rh–Rh pairs at 5.44 Å and half at 6.52 Å", "energy_meV_per_magnetic_atom": 0.0}, {"order": "spins opposed in all of the Rh–Rh pairs at 5.44 Å and none at 6.52 Å", "energy_meV_per_magnetic_atom": 0.1}]}, "ground_state": {"method": "r²SCAN", "program": "dft", "energy_above_hull_meV_per_atom": 0}, "notes_on_the_results": {"notes": ["By their coarse meshes of k-points, the list's energies can be several meV off.", "The lowest orders that were compared lie within 1 meV per magnetic atom of each other, so in this method the crystal would order only below about 10 K, if at all, unless other pairs of spins couple more strongly.", "The magnetic order is undecided, since the lowest states are too close to rank with confidence. One of them has opposed spins and no net moment, and the values are for another.", "This is the lowest state found from seven collinear starts. The list's distances and energies, per Rh, are from rougher runs with fewer k-points, on the structure relaxed from parallel spins. With the full k-points, and relaxed only where that promised a gain, the best other state lies within 0.1 meV per Rh of it. The gap depends on the order: in r²SCAN and on the same k-points, another state, with opposed spins and no net moment, has a gap that is 0.07 eV wider. The list leaves out further states, from +0.1 up.", "Without a U, the gap in r²SCAN of a compound with moments on an open d shell can be several times too narrow.", "The ground state leaves out spin–orbit coupling, which is strong on Rh, and can change or remove the moments, and with them the order and any gap."]}}